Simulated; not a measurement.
{"material": "P4/nmm ZrSiSe(001) on Fm-3m NiO(100)", "family": "metals on semiconductors and insulators", "design": {"substrate": "NiO", "film": "ZrSiSe", "fit": 1}, "method": "One abrupt interface between two stoichiometric slabs in vacuum, at 0 K, with the film strained to the substrate. Indices are on the axes of each space group's standard setting. Each crystal was relaxed beforehand in r²SCAN+rVV10 in VASP. The learned potential PET-MAD ranked its faces and endings, and with D3 chose the arrangement, and but for magnetic metals and some other magnets set the film's thinning and inner displacements and each slab's far face, which DFT holds as they are. r²SCAN+rVV10 in our DFT code (PAW, 480 eV, dipole correction) relaxed up to 6 Å on each side of the interface, and the same atoms of each slab alone, for up to three pairs of endings. The values are those of the pair with the highest work of separation less the cost of its two cuts, which is the potential's less what the bare slabs gain in DFT. Band edges are those of the unstrained bulk crystals in HSE06, plus any spin–orbit shift from r²SCAN in VASP, lined up by the atoms' potentials in each slab's middle, and followed to the interface along any field there.", "check_against_measurements": {"summary": "The barriers were compared with published measurements on 249 pairs, whatever face was measured and with a pair's two barriers related by its measured gap, and were 0.45 eV off for electrons and 0.53 for holes (root mean square), with the largest misses on wide gaps. Their differences between two substrates under one metal beat predicting none, though for electrons only narrowly without the gaps of over 5 eV, but those between two metals on one substrate didn't: they were 0.44 eV off against 0.38, though 70% of those measured at 0.2 eV or more had the right sign. The works were compared with those of 62 pairs, mostly from liquid drops on ceramics or glass and then raised by 28% (the median by which the solid metals' calculated surface energies exceed their liquids' measured surface tensions), and were 0.76 J/m² too high on average, most of all on nitrides, SiC and diamond, and their differences were worse than predicting none (1.04 against 0.54 J/m²). The dipole is unchecked. Where two metals' barriers were calculated to differ by 0.65 eV or more, the measured difference was typically a third of that, so a ranking of metals is the calculation's, and may not hold in real contacts. The 25 electron barriers that were calculated at 0.6 eV or less, with 1.5 eV or more for holes, were 0.5 eV too low on average. About a fifth of the library was added after this comparison: most of its magnets, ordered alloys and semimetals, every crystal of over 24 atoms, and those with Pr, Nd or a noble gas. Eleven electron barriers with those metals, seven of them Cr's, were then 0.77 eV off, or 0.43 without Cr on BN, which was 2.2 eV too low. Three more were stopped unfinished.", "properties": {"electron barrier": {"bar": "missed, with an error in a change of substrate of 0.63 eV, against a bar of 0.40 and 1.31 for predicting no change", "least_change_taken_as_resolved": "0.65 eV"}, "hole barrier": {"bar": "missed, with an error in a change of substrate of 0.80 eV, against a bar of 0.40 and 1.71 for predicting no change", "least_change_taken_as_resolved": "0.8 eV"}}, "failed": {"a barrier's change between two metals on one substrate": "an error of 0.44 eV, against a bar of 0.40 and 0.38 for predicting no change", "work of separation": "an error in a change of 1.04 J/m², against a bar of 0.45 and 0.54 for predicting no change"}}, "known_limit": "Against measurements of liquid metals on crystals with a gap, this method's works of separation did worse than predicting no change. They are those of ideal, clean faces, and can be many times the measured ones, above all on diamond, SiC and nitrides. Our DFT code often warns that a k-mesh, which is shifted off Γ, lacks the crystal's symmetry. For 107 bulk crystals with that warning, the HSE06 gaps were within 0.1 eV of VASP's. Its effect on the slabs is untested.", "warnings": ["HSE06 can miss a magnet's gap by over 1 eV. It makes those of iron(III)'s and chromium(III)'s oxides too wide, and those of manganese(II)'s compounds too narrow.", "Nothing tests how far the two crystals would react in time, or whether this interface could be grown. Other faces, endings or oxygen contents can give very different values."], "caution": "Some of these results are doubtful; see the notes after them.", "substrate": {"formula": "NiO", "space_group": "Fm-3m", "lattice_lengths_A": [4.149, 4.149, 4.149], "face": "(100)", "cells_in_the_ending": 1, "outer_planes_before_relaxing": "Ni₂O₂, Ni₂O₂ at 2.1 Å", "on_the_relaxed_bare_face": "each element's outermost atom lies at a depth of 0.0 Å for O and 0.0 Å for Ni", "space_group_note": "The group is that without the spins. The cell was relaxed in a magnetic order of lower symmetry.", "hse06_gap_eV": 4.63, "r2scan_rvv10_gap_without_spin_orbit_coupling_eV": 2.4, "spin_orbit_coupling_included": false, "bare_ionisation_energy_eV": 6.06, "bare_electron_affinity_eV": 1.43}, "film": {"formula": "ZrSiSe", "space_group": "P4/nmm", "lattice_lengths_A": [3.61, 3.61, 8.538], "face": "(001)", "cells_in_the_ending": 1, "outer_planes_before_relaxing": "Se, Zr at 1.0 Å", "on_the_relaxed_bare_face": "each element's outermost atom lies at a depth of 0.0 Å for Se, 1.1 Å for Zr and 3.2 Å for Si", "note": "The lattice lengths are the unstrained crystal's, and the bare levels the strained film's.", "bare_work_function_eV": 5.0}, "fit": "5 cells of ZrSiSe(001) on 4 of NiO(100), with [2-10] along [001], in 68.9 Å² and 204 atoms; the film is strained by +2.9% and +2.7% in the plane and −3.0% along its normal", "values": {"electron_barrier_eV": 3.34, "hole_barrier_eV": 1.29, "work_of_separation_J_per_m2": 0.57, "shortest_distance_across_A": 3.01, "interface_dipole_eV": 0.22}, "standard_errors": {}, "definitions": {"electron_barrier_eV": "The substrate's conduction edge less the Fermi level.", "hole_barrier_eV": "The Fermi level less the substrate's valence edge.", "work_of_separation_J_per_m2": "The energy to part the interface into two relaxed slabs, with the film still strained.", "shortest_distance_across_A": "The shortest distance between an atom of the substrate and one of the film.", "interface_dipole_eV": "How far joining raises the film's levels against the substrate's, from where a common vacuum level puts them."}, "search": ["the learned potential PET-MAD, with D3's dispersion, relaxed 32 placings, and has a work of separation of 0.72 J/m² for this one", "NiO ends, before relaxing and in one cell of its face, in Ni₂O₂, Ni₂O₂ at 2.1 Å", "ZrSiSe ends, before relaxing and in one cell of its face, in Se, Zr at 1.0 Å", "the potential has no spin, and was given Mg in place of Ni"], "other_endings": [], "bonding": "shortest distance across 3.01 Å (Se–Ni, the film's atom first); contacts within 1.17 times their covalent radii and 0.7 Å of both atoms' shortest: none", "magnetism": ["bulk NiO is antiferromagnetic, with 1.6 µB on Ni, which came lowest from 3 collinear starts in VASP's r²SCAN before it was relaxed, by 170 meV for each magnetic atom; longer and non-collinear orders weren't tried, and the real crystal's may differ", "in our DFT code's spheres, which differ from VASP's, its magnetic atoms nearest the interface have 1.5 to 1.6 µB on Ni, against 1.6 µB on Ni at the bare face; inside the slab they have 1.6 µB on Ni", "NiO's cells are counted as magnetic ones, and its slab's moments needn't cancel", "with spins started as in the bulk, the joined cell has 0.1 µB, and its parts 0.0"], "moments_of_the_structures_atoms_bohr_magnetons": [1.56, 0.06, -1.56, -0.06, 1.58, -0.03, -1.58, 0.03, 1.57, -0.0, -1.57, 0.0, 1.57, -0.0, -1.57, 0.0, 1.57, -0.0, -1.57, 0.0, 1.57, 0.0, -1.57, -0.0, 1.56, -0.0, -1.57, 0.01, 1.56, 0.03, -1.52, -0.04, 1.54, -0.04, -1.54, 0.06, 1.56, 0.06, -1.56, -0.06, 1.58, -0.03, -1.58, 0.03, 1.57, -0.0, -1.57, 0.0, 1.57, -0.0, -1.57, 0.0, 1.57, -0.0, -1.57, 0.0, 1.57, 0.0, -1.57, -0.0, 1.57, -0.01, -1.56, 0.01, 1.56, 0.04, -1.56, -0.03, 1.56, -0.05, -1.56, 0.06, 1.56, 0.06, -1.56, -0.06, 1.58, -0.03, -1.58, 0.03, 1.56, -0.0, -1.57, 0.0, 1.57, -0.0, -1.57, 0.0, 1.57, -0.0, -1.57, 0.0, 1.57, 0.0, -1.57, -0.0, 1.56, -0.01, -1.57, 0.01, 1.56, 0.03, -1.56, -0.04, 1.54, -0.05, -1.54, 0.05, 1.56, 0.06, -1.56, -0.06, 1.58, -0.03, -1.58, 0.03, 1.57, -0.0, -1.57, 0.0, 1.57, -0.0, -1.57, 0.0, 1.57, -0.0, -1.57, 0.0, 1.57, 0.0, -1.57, -0.0, 1.57, -0.01, -1.56, 0.0, 1.56, 0.04, -1.57, -0.03, 1.56, -0.05, -1.56, 0.05, 0.0, -0.0, 0.0, 0.0, 0.0, 0.0, 0.0, 0.0, 0.0, 0.0, 0.01, -0.01, 0.0, 0.0, 0.0, 0.0, 0.0, 0.0, 0.0, 0.0, 0.0, 0.0, 0.0, -0.01, 0.0, -0.0, 0.0, 0.0, -0.0, 0.0, 0.0, -0.0, 0.0, 0.0, -0.0, 0.01, 0.0, 0.0, 0.0, 0.0, -0.0, 0.0, -0.0, -0.0, 0.0, 0.0, -0.0, 0.01, 0.0, -0.0, 0.0, 0.0, -0.0, 0.0, 0.0, -0.0, -0.0, 0.0, -0.01, 0.0], "structure": {"cell_A": [[5.873, 5.862, 0.0], [-5.873, 5.862, 0.0], [0.0, 0.0, 48.0]], "symbols": "Ni O Ni O Ni O Ni O Ni O Ni O Ni O Ni O Ni O Ni O Ni O Ni O Ni O Ni O Ni O Ni O Ni O Ni O Ni O Ni O Ni O Ni O Ni O Ni O Ni O Ni O Ni O Ni O Ni O Ni O Ni O Ni O Ni O Ni O Ni O Ni O Ni O Ni O Ni O Ni O Ni O Ni O Ni O Ni O Ni O Ni O Ni O Ni O Ni O Ni O Ni O Ni O Ni O Ni O Ni O Ni O Ni O Ni O Ni O Ni O Ni O Ni O Ni O Ni O Ni O Ni O Ni O Ni O Ni O Ni O Ni O Ni O Se Zr Si Si Zr Se Se Zr Si Si Zr Se Se Zr Si Si Zr Se Se Zr Si Si Zr Se Se Zr Si Si Zr Se Se Zr Si Si Zr Se Se Zr Si Si Zr Se Se Zr Si Si Zr Se Se Zr Si Si Zr Se Se Zr Si Si Zr Se", "substrate_atoms": 144, "positions_from_the_learned_potential_A": [[2.93, 5.84, 6.77], [-1.47, 7.3, 6.76], [-2.94, 8.77, 6.77], [-1.47, 10.24, 6.76], [-1.47, 7.3, 8.87], [-2.94, 8.77, 8.89], [-1.47, 10.23, 8.87], [2.93, 5.84, 8.89], [-2.94, 8.77, 10.97], [-1.47, 10.23, 10.99], [2.94, 5.84, 10.97], [-1.47, 7.3, 10.99], [-1.47, 10.23, 13.08], [2.94, 5.84, 13.08], [-1.47, 7.3, 13.08], [-2.94, 8.77, 13.08], [2.94, 5.84, 15.16], [-1.47, 7.31, 15.16], [-2.94, 8.77, 15.16], [-1.47, 10.24, 15.16], [-1.47, 7.31, 17.23], [-2.94, 8.78, 17.23], [-1.47, 10.24, 17.23], [2.94, 5.85, 17.23], [-2.94, 8.78, 19.35], [-1.47, 10.25, 19.31], [2.94, 5.85, 19.36], [-1.47, 7.31, 19.3], [4.4, 4.39, 21.46], [2.94, 5.86, 21.43], [-1.47, 7.31, 21.43], [-2.94, 8.78, 21.4], [-2.92, 5.84, 23.53], [-1.46, 7.31, 23.45], [-2.94, 8.76, 23.53], [-1.49, 10.23, 23.53], [-0.0, 5.84, 6.77], [-4.41, 7.3, 6.76], [-0.0, 2.91, 6.77], [1.47, 4.37, 6.76], [-4.41, 7.3, 8.87], [-0.0, 2.91, 8.89], [1.47, 4.37, 8.87], [-0.0, 5.84, 8.89], [-0.0, 2.91, 10.97], [1.47, 4.37, 10.99], [-0.0, 5.84, 10.97], [-4.41, 7.3, 10.99], [1.47, 4.37, 13.08], [0.0, 5.84, 13.08], [-4.4, 7.3, 13.08], [0.0, 2.91, 13.08], [0.0, 5.84, 15.16], [-4.4, 7.31, 15.16], [0.0, 2.91, 15.16], [1.47, 4.38, 15.16], [-4.4, 7.31, 17.23], [0.0, 2.92, 17.23], [1.47, 4.38, 17.23], [0.0, 5.85, 17.23], [-0.0, 2.91, 19.36], [1.47, 4.38, 19.31], [0.0, 5.84, 19.35], [-4.4, 7.31, 19.31], [1.47, 4.38, 21.46], [0.01, 5.85, 21.4], [-4.41, 7.31, 21.46], [0.0, 2.91, 21.43], [0.0, 11.69, 23.64], [-4.38, 7.29, 23.53], [0.02, 2.92, 23.64], [1.47, 4.38, 23.52], [-0.0, 11.7, 6.77], [1.47, 7.3, 6.76], [-0.0, 8.77, 6.77], [1.47, 10.24, 6.76], [1.47, 7.3, 8.87], [-0.0, 8.77, 8.89], [1.47, 10.23, 8.87], [-0.0, 11.7, 8.89], [-0.0, 8.77, 10.97], [1.47, 10.23, 10.99], [-0.0, 11.7, 10.97], [1.47, 7.3, 10.99], [1.47, 10.23, 13.08], [0.0, 11.7, 13.08], [1.47, 7.3, 13.08], [0.0, 8.77, 13.08], [0.0, 11.7, 15.16], [1.47, 7.31, 15.16], [0.0, 8.77, 15.16], [1.47, 10.24, 15.16], [1.47, 7.31, 17.23], [0.0, 8.78, 17.23], [1.47, 10.24, 17.23], [0.0, 11.71, 17.23], [0.0, 8.78, 19.35], [1.47, 10.24, 19.31], [-0.0, 11.71, 19.36], [1.47, 7.31, 19.31], [1.47, 10.24, 21.46], [-0.01, 11.71, 21.42], [1.48, 7.32, 21.46], [0.0, 8.79, 21.4], [0.01, 5.86, 23.53], [1.45, 7.34, 23.53], [-0.01, 8.78, 23.53], [1.47, 10.24, 23.51], [-2.94, 5.84, 6.77], [4.4, 7.3, 6.76], [2.93, 8.77, 6.77], [-1.47, 4.37, 6.76], [4.4, 7.3, 8.87], [2.93, 8.77, 8.89], [-1.47, 4.37, 8.87], [-2.94, 5.84, 8.89], [2.94, 8.77, 10.97], [-1.47, 4.37, 10.99], [-2.94, 5.84, 10.97], [4.4, 7.3, 10.99], [-1.47, 4.37, 13.08], [-2.94, 5.84, 13.08], [4.4, 7.3, 13.08], [2.94, 8.77, 13.08], [-2.94, 5.84, 15.16], [4.4, 7.31, 15.16], [2.94, 8.77, 15.16], [-1.47, 4.38, 15.16], [4.4, 7.31, 17.23], [2.94, 8.78, 17.23], [-1.47, 4.38, 17.23], [-2.94, 5.85, 17.23], [2.94, 8.78, 19.36], [-1.46, 4.38, 19.31], [-2.94, 5.84, 19.35], [4.41, 7.31, 19.31], [-1.46, 4.37, 21.46], [-2.93, 5.84, 21.4], [4.41, 7.31, 21.5], [2.95, 8.78, 21.42], [2.92, 5.85, 23.64], [4.41, 7.32, 23.61], [-2.93, 2.94, 23.64], [-1.44, 4.4, 23.53], [0.88, 8.49, 41.24], [-2.64, 3.8, 40.17], [1.47, 10.25, 38.04], [2.64, 7.9, 38.04], [0.88, 8.49, 35.91], [-2.64, 3.8, 34.93], [0.88, 8.49, 32.88], [-2.64, 3.8, 31.9], [1.47, 10.25, 29.78], [2.64, 7.9, 29.78], [0.88, 8.48, 27.67], [-2.67, 3.78, 26.58], [4.4, 7.32, 41.24], [0.88, 2.63, 40.17], [-0.88, 3.21, 38.04], [0.29, 0.87, 38.04], [4.41, 7.32, 35.91], [0.88, 2.63, 34.93], [4.41, 7.32, 32.88], [0.88, 2.63, 31.9], [-0.88, 3.21, 29.78], [0.29, 0.87, 29.78], [4.4, 7.32, 27.66], [0.86, 2.66, 26.58], [-0.29, 4.97, 41.24], [2.05, 6.15, 40.17], [0.29, 6.73, 38.04], [1.47, 4.39, 38.04], [-0.29, 4.97, 35.91], [2.06, 6.14, 34.93], [-0.29, 4.97, 32.88], [2.06, 6.14, 31.9], [0.3, 6.73, 29.78], [1.47, 4.39, 29.78], [-0.3, 4.97, 27.67], [2.08, 6.12, 26.58], [3.23, 3.8, 41.24], [-0.3, 10.84, 40.17], [3.82, 5.56, 38.04], [-0.88, 9.08, 38.04], [3.23, 3.8, 35.91], [-0.29, 10.83, 34.93], [3.23, 3.8, 32.88], [-0.29, 10.83, 31.9], [3.82, 5.56, 29.78], [-0.88, 9.08, 29.78], [3.24, 3.8, 27.67], [-0.26, 10.86, 26.58], [-3.82, 6.15, 41.24], [-1.47, 7.32, 40.17], [-3.23, 7.9, 38.04], [-2.06, 5.56, 38.04], [-3.82, 6.14, 35.91], [-1.47, 7.32, 34.93], [-3.82, 6.14, 32.88], [-1.47, 7.32, 31.9], [-3.23, 7.91, 29.78], [-2.06, 5.56, 29.78], [-3.82, 6.15, 27.67], [-1.47, 7.32, 26.6]], "relaxed_positions_A": [[2.93, 5.84, 6.77], [-1.47, 7.3, 6.76], [-2.94, 8.77, 6.77], [-1.47, 10.24, 6.76], [-1.47, 7.3, 8.87], [-2.94, 8.77, 8.89], [-1.47, 10.23, 8.87], [2.93, 5.84, 8.89], [-2.94, 8.77, 10.97], [-1.47, 10.23, 10.99], [2.94, 5.84, 10.97], [-1.47, 7.3, 10.99], [-1.47, 10.23, 13.08], [2.94, 5.84, 13.08], [-1.47, 7.3, 13.08], [-2.94, 8.77, 13.08], [2.94, 5.84, 15.16], [-1.47, 7.31, 15.16], [-2.94, 8.77, 15.16], [-1.47, 10.24, 15.16], [-1.47, 7.31, 17.23], [-2.94, 8.78, 17.23], [-1.47, 10.24, 17.23], [2.94, 5.85, 17.23], [-2.94, 8.78, 19.31], [-1.47, 10.25, 19.32], [2.94, 5.85, 19.33], [-1.47, 7.31, 19.31], [4.4, 4.39, 21.41], [2.94, 5.86, 21.42], [-1.47, 7.32, 21.37], [-2.94, 8.78, 21.38], [-2.92, 5.86, 23.44], [-1.47, 7.33, 23.37], [-2.94, 8.79, 23.44], [-1.5, 10.24, 23.45], [-0.0, 5.84, 6.77], [-4.41, 7.3, 6.76], [-0.0, 2.91, 6.77], [1.47, 4.37, 6.76], [-4.41, 7.3, 8.87], [-0.0, 2.91, 8.89], [1.47, 4.37, 8.87], [-0.0, 5.84, 8.89], [-0.0, 2.91, 10.97], [1.47, 4.37, 10.99], [-0.0, 5.84, 10.97], [-4.41, 7.3, 10.99], [1.47, 4.37, 13.08], [0.0, 5.84, 13.08], [-4.4, 7.3, 13.08], [0.0, 2.91, 13.08], [0.0, 5.84, 15.16], [-4.4, 7.31, 15.16], [0.0, 2.91, 15.16], [1.47, 4.38, 15.16], [-4.4, 7.31, 17.23], [0.0, 2.92, 17.23], [1.47, 4.38, 17.23], [0.0, 5.85, 17.23], [-0.0, 2.91, 19.33], [1.47, 4.38, 19.31], [0.0, 5.85, 19.31], [-4.41, 7.31, 19.32], [1.47, 4.39, 21.41], [0.01, 5.85, 21.38], [-4.41, 7.31, 21.41], [0.0, 2.91, 21.42], [-0.01, 11.7, 23.52], [-4.38, 7.3, 23.45], [0.03, 2.92, 23.52], [1.47, 4.4, 23.44], [-0.0, 11.7, 6.77], [1.47, 7.3, 6.76], [-0.0, 8.77, 6.77], [1.47, 10.24, 6.76], [1.47, 7.3, 8.87], [-0.0, 8.77, 8.89], [1.47, 10.23, 8.87], [-0.0, 11.7, 8.89], [-0.0, 8.77, 10.97], [1.47, 10.23, 10.99], [-0.0, 11.7, 10.97], [1.47, 7.3, 10.99], [1.47, 10.23, 13.08], [0.0, 11.7, 13.08], [1.47, 7.3, 13.08], [0.0, 8.77, 13.08], [0.0, 11.7, 15.16], [1.47, 7.31, 15.16], [0.0, 8.77, 15.16], [1.47, 10.24, 15.16], [1.47, 7.31, 17.23], [0.0, 8.78, 17.23], [1.47, 10.24, 17.23], [0.0, 11.71, 17.23], [0.0, 8.78, 19.31], [1.47, 10.25, 19.31], [-0.0, 11.71, 19.33], [1.47, 7.32, 19.31], [1.47, 10.25, 21.41], [-0.01, 11.71, 21.42], [1.48, 7.33, 21.41], [-0.0, 8.79, 21.38], [0.01, 5.88, 23.44], [1.45, 7.36, 23.44], [-0.01, 8.8, 23.44], [1.47, 10.26, 23.44], [-2.94, 5.84, 6.77], [4.4, 7.3, 6.76], [2.93, 8.77, 6.77], [-1.47, 4.37, 6.76], [4.4, 7.3, 8.87], [2.93, 8.77, 8.89], [-1.47, 4.37, 8.87], [-2.94, 5.84, 8.89], [2.94, 8.77, 10.97], [-1.47, 4.37, 10.99], [-2.94, 5.84, 10.97], [4.4, 7.3, 10.99], [-1.47, 4.37, 13.08], [-2.94, 5.84, 13.08], [4.4, 7.3, 13.08], [2.94, 8.77, 13.08], [-2.94, 5.84, 15.16], [4.4, 7.31, 15.16], [2.94, 8.77, 15.16], [-1.47, 4.38, 15.16], [4.4, 7.31, 17.23], [2.94, 8.78, 17.23], [-1.47, 4.38, 17.23], [-2.94, 5.85, 17.23], [2.94, 8.78, 19.33], [-1.47, 4.38, 19.31], [-2.94, 5.85, 19.31], [4.41, 7.31, 19.33], [-1.46, 4.38, 21.41], [-2.93, 5.84, 21.38], [4.41, 7.32, 21.45], [2.95, 8.78, 21.42], [2.91, 5.87, 23.52], [4.41, 7.33, 23.52], [-2.92, 2.96, 23.52], [-1.44, 4.42, 23.44], [0.88, 8.49, 41.12], [-2.65, 3.8, 40.05], [1.47, 10.25, 37.92], [2.64, 7.91, 37.92], [0.88, 8.49, 35.78], [-2.64, 3.8, 34.81], [0.88, 8.49, 32.75], [-2.64, 3.8, 31.78], [1.47, 10.25, 29.64], [2.64, 7.9, 29.63], [0.89, 8.49, 27.52], [-2.67, 3.77, 26.41], [4.4, 7.32, 41.12], [0.88, 2.63, 40.05], [-0.88, 3.22, 37.92], [0.29, 0.87, 37.92], [4.4, 7.32, 35.78], [0.88, 2.63, 34.81], [4.41, 7.32, 32.75], [0.88, 2.63, 31.78], [-0.88, 3.21, 29.64], [0.29, 0.87, 29.63], [4.4, 7.32, 27.51], [0.85, 2.65, 26.41], [-0.3, 4.98, 41.12], [2.05, 6.15, 40.05], [0.29, 6.73, 37.92], [1.47, 4.39, 37.92], [-0.29, 4.97, 35.78], [2.05, 6.14, 34.81], [-0.29, 4.97, 32.75], [2.06, 6.15, 31.78], [0.3, 6.73, 29.64], [1.47, 4.39, 29.64], [-0.3, 4.97, 27.52], [2.08, 6.12, 26.41], [3.23, 3.8, 41.12], [-0.3, 10.84, 40.05], [3.81, 5.56, 37.92], [-0.88, 9.08, 37.92], [3.23, 3.8, 35.78], [-0.29, 10.83, 34.81], [3.23, 3.8, 32.75], [-0.29, 10.84, 31.78], [3.82, 5.56, 29.64], [-0.88, 9.08, 29.64], [3.23, 3.8, 27.52], [-0.27, 10.86, 26.41], [-3.82, 6.15, 41.12], [-1.47, 7.32, 40.05], [-3.23, 7.91, 37.92], [-2.06, 5.56, 37.92], [-3.82, 6.15, 35.78], [-1.47, 7.32, 34.81], [-3.82, 6.14, 32.75], [-1.47, 7.32, 31.78], [-3.23, 7.91, 29.64], [-2.06, 5.56, 29.64], [-3.82, 6.15, 27.52], [-1.47, 7.32, 26.45]], "largest_force_eV_per_A": 0.057}, "notes_on_the_results": {"warnings": ["ZrSiSe has few states at its Fermi level, which its faces, strain or doping can therefore move, and it's calculated without spin–orbit coupling."]}, "run_times": ["structure search with the learned potential PET-MAD and D3 (204 atoms): 273 s on 16 vCPUs (Intel Xeon).", "r²SCAN+rVV10 potentials and edges of a bulk crystal in our DFT code (4 atoms): 7 s on 16 vCPUs (AMD EPYC).", "HSE06 band edges of a bulk crystal in our DFT code (4 atoms): 9 s on 16 vCPUs (AMD EPYC).", "r²SCAN+rVV10 relaxation of a slab in our DFT code, 3 runs (60 to 204 atoms): 69 to 2,483 s each on 16 vCPUs (AMD EPYC, Intel Xeon).", "r²SCAN+rVV10 single point of a slab in our DFT code (204 atoms): 1,277 s on 60 vCPUs (Intel Xeon).", "r²SCAN+rVV10 single point of a slab in our DFT code, 2 runs (60 to 144 atoms): 39 to 485 s each on 16 vCPUs (AMD EPYC)."]}